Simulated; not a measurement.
{"material": "Pm-3m BaMoO₃(100) on F-43m InAs(100)", "family": "metals on semiconductors and insulators", "design": {"substrate": "InAs", "film": "BaMoO3", "fit": 1}, "method": "One abrupt interface between two stoichiometric slabs in vacuum, at 0 K, with the film strained to the substrate. Indices are on the axes of each space group's standard setting. Each crystal was relaxed beforehand in r²SCAN+rVV10 in VASP. The learned potential PET-MAD ranked its faces and endings, and with D3 chose the arrangement, and but for magnetic metals and some other magnets set the film's thinning and inner displacements and each slab's far face, which DFT holds as they are. r²SCAN+rVV10 in our DFT code (PAW, 480 eV, dipole correction) relaxed up to 6 Å on each side of the interface, and the same atoms of each slab alone, for up to three pairs of endings. The values are those of the pair with the highest work of separation less the cost of its two cuts, which is the potential's less what the bare slabs gain in DFT. Band edges are those of the unstrained bulk crystals in HSE06, plus any spin–orbit shift from r²SCAN in VASP, lined up by the atoms' potentials in each slab's middle, and followed to the interface along any field there.", "check_against_measurements": {"summary": "The barriers were compared with published measurements on 249 pairs, whatever face was measured and with a pair's two barriers related by its measured gap, and were 0.45 eV off for electrons and 0.53 for holes (root mean square), with the largest misses on wide gaps. Their differences between two substrates under one metal beat predicting none, though for electrons only narrowly without the gaps of over 5 eV, but those between two metals on one substrate didn't: they were 0.44 eV off against 0.38, though 70% of those measured at 0.2 eV or more had the right sign. The works were compared with those of 62 pairs, mostly from liquid drops on ceramics or glass and then raised by 28% (the median by which the solid metals' calculated surface energies exceed their liquids' measured surface tensions), and were 0.76 J/m² too high on average, most of all on nitrides, SiC and diamond, and their differences were worse than predicting none (1.04 against 0.54 J/m²). The dipole is unchecked. Where two metals' barriers were calculated to differ by 0.65 eV or more, the measured difference was typically a third of that, so a ranking of metals is the calculation's, and may not hold in real contacts. The 25 electron barriers that were calculated at 0.6 eV or less, with 1.5 eV or more for holes, were 0.5 eV too low on average. About a fifth of the library was added after this comparison: most of its magnets, ordered alloys and semimetals, every crystal of over 24 atoms, and those with Pr, Nd or a noble gas. Eleven electron barriers with those metals, seven of them Cr's, were then 0.77 eV off, or 0.43 without Cr on BN, which was 2.2 eV too low. Three more were stopped unfinished.", "properties": {"electron barrier": {"bar": "missed, with an error in a change of substrate of 0.63 eV, against a bar of 0.40 and 1.31 for predicting no change", "least_change_taken_as_resolved": "0.65 eV"}, "hole barrier": {"bar": "missed, with an error in a change of substrate of 0.80 eV, against a bar of 0.40 and 1.71 for predicting no change", "least_change_taken_as_resolved": "0.8 eV"}}, "failed": {"a barrier's change between two metals on one substrate": "an error of 0.44 eV, against a bar of 0.40 and 0.38 for predicting no change", "work of separation": "an error in a change of 1.04 J/m², against a bar of 0.45 and 0.54 for predicting no change"}}, "known_limit": "Against measurements of liquid metals on crystals with a gap, this method's works of separation did worse than predicting no change. They are those of ideal, clean faces, and can be many times the measured ones, above all on diamond, SiC and nitrides. Our DFT code often warns that a k-mesh, which is shifted off Γ, lacks the crystal's symmetry. For 107 bulk crystals with that warning, the HSE06 gaps were within 0.1 eV of VASP's. Its effect on the slabs is untested.", "warnings": ["Nothing tests how far the two crystals would react in time, or whether this interface could be grown. Other faces, endings or oxygen contents can give very different values."], "caution": "Some of these results are doubtful; see the notes after them.", "substrate": {"formula": "InAs", "space_group": "F-43m", "lattice_lengths_A": [6.088, 6.088, 6.088], "face": "(100)", "cells_in_the_ending": 2, "outer_planes_before_relaxing": "In, As₂ at 1.5 Å", "on_the_relaxed_bare_face": "each element's outermost atom lies at a depth of 0.0 Å for In and 0.2 Å for As", "hse06_gap_eV": 0.29, "r2scan_rvv10_gap_without_spin_orbit_coupling_eV": 0.12, "spin_orbit_coupling_included": true, "bare_ionisation_energy_eV": 4.79, "bare_electron_affinity_eV": 4.5}, "film": {"formula": "BaMoO3", "space_group": "Pm-3m", "lattice_lengths_A": [4.03, 4.03, 4.03], "face": "(100)", "cells_in_the_ending": 1, "outer_planes_before_relaxing": "MoO₂, BaO at 2.0 Å", "on_the_relaxed_bare_face": "each element's outermost atom lies at a depth of 0.0 Å for O, 0.1 Å for Mo and 2.1 Å for Ba", "note": "The lattice lengths are the unstrained crystal's, and the bare levels the strained film's.", "bare_work_function_eV": 2.94}, "fit": "5 cells of BaMoO₃(100) on 4 of InAs(100), with [02-1] along [01-1], in 74.1 Å² and 139 atoms; the film is strained by −4.5% and −4.5% in the plane and +4.1% along its normal", "values": {"electron_barrier_eV": -0.29, "hole_barrier_eV": 0.58, "work_of_separation_J_per_m2": 1.03, "shortest_distance_across_A": 2.5, "interface_dipole_eV": -1.27}, "standard_errors": {"electron_barrier_eV": 0.29, "hole_barrier_eV": 0.29, "interface_dipole_eV": 0.29}, "definitions": {"electron_barrier_eV": "The substrate's conduction edge less the Fermi level.", "hole_barrier_eV": "The Fermi level less the substrate's valence edge.", "work_of_separation_J_per_m2": "The energy to part the interface into two relaxed slabs, with the film still strained.", "shortest_distance_across_A": "The shortest distance between an atom of the substrate and one of the film.", "interface_dipole_eV": "How far joining raises the film's levels against the substrate's, from where a common vacuum level puts them.", "standard_errors": "Rough allowances for tied endings, a field in a slab, charge in r²SCAN's bands or a semimetal's gap on the k-mesh. They aren't statistical, and leave out the method's own error."}, "search": ["the learned potential PET-MAD, with D3's dispersion, relaxed 32 placings of 4 pairs of endings, and has a work of separation of 1.01 J/m² for this one", "InAs(100) is made neutral by a partly filled outer plane, and ends, before relaxing and in 2 cells of its face, in In, As₂ at 1.5 Å", "BaMoO₃ ends, before relaxing and in one cell of its face, in MoO₂, BaO at 2.0 Å"], "other_endings": ["in the same DFT with BaMoO₃ ending in BaO, MoO₂ at 2.0 Å, which ranks 0.16 J/m² behind: electron barrier −0.64 eV, hole barrier 0.93 eV, dipole −1.92 eV and work of separation 0.86 J/m², with a bare work function of 1.94 eV for BaMoO₃ and O–In nearest across (its joined cell's furthest atom, of In, moved 1.61 Å; less sure, for charge in r²SCAN's own bands, a negative barrier, a rearranged joined cell and a rearranged bare slab)", "in the same DFT with InAs ending in As, In₂ at 1.5 Å, which ranks 0.17 J/m² behind: electron barrier 0.10 eV, hole barrier 0.19 eV, dipole −1.74 eV and work of separation 1.22 J/m², with a bare ionisation energy of 4.87 eV for InAs and Mo–As nearest across (its joined cell's furthest atom, of As, moved 2.11 Å; less sure, for a field in a slab, a rearranged joined cell and a rearranged bare slab)"], "bonding": "shortest distance across 2.50 Å (Mo–As, the film's atom first); contacts within 1.17 times their covalent radii and 0.7 Å of both atoms' shortest: Mo–As 5.4 per nm² at 2.50–2.78 Å, Mo–In 2.7 per nm² at 2.89–3.18 Å", "structure": {"cell_A": [[0.0, 8.609, 0.0], [-8.609, 0.0, 0.0], [0.0, 0.0, 48.0]], "symbols": "In As As In In As As In In As As In In As As In In As As In In As As In In As As In In As As In In As As In In As As In In As As In In As As In In As As In In As As In In As As In In As As In Ba O Mo O O Ba O Mo O O Ba O Mo O O Ba O Mo O O Ba O Mo O O Ba O Mo O O Ba O Mo O O Ba O Mo O O Ba O Mo O O Ba O Mo O O Ba O Mo O O Ba O Mo O O Ba O Mo O O Ba O Mo O O Ba O Mo O O", "substrate_atoms": 64, "positions_from_the_learned_potential_A": [[-4.3, 4.3, 6.6], [-6.79, 4.31, 6.73], [-1.81, 4.31, 6.73], [-2.15, 6.46, 8.33], [-2.15, 2.15, 8.33], [-0.0, 2.15, 9.86], [-8.61, 6.46, 9.87], [-4.3, 4.3, 11.37], [-0.0, 4.3, 11.37], [-6.46, 4.3, 12.9], [-2.15, 4.3, 12.9], [-6.46, 2.15, 14.42], [-2.15, 2.15, 14.42], [-0.0, 2.15, 15.94], [0.0, 6.46, 15.94], [-4.3, 4.3, 17.46], [0.0, 4.3, 17.46], [-6.46, 4.3, 18.98], [-2.15, 4.3, 18.98], [-6.46, 2.15, 20.51], [-6.46, 6.46, 20.51], [0.0, 2.15, 22.03], [0.0, 6.46, 22.03], [-4.3, 4.3, 23.55], [0.0, 4.3, 23.55], [-6.44, 4.18, 25.17], [-2.12, 4.37, 25.09], [-1.89, 6.64, 26.57], [-2.33, 2.19, 26.63], [-0.27, 2.08, 28.27], [-8.21, 6.99, 28.2], [-0.58, 4.61, 28.59], [-8.6, 8.61, 6.6], [-2.49, 0.0, 6.73], [-6.11, 0.0, 6.73], [-6.46, 2.16, 8.33], [-6.46, 6.46, 8.33], [-4.3, 6.45, 9.86], [-4.3, 2.16, 9.87], [-0.0, 8.61, 11.37], [-4.3, 8.61, 11.37], [-2.15, 0.0, 12.9], [-6.46, 8.61, 12.9], [-2.15, 6.46, 14.42], [-6.46, 6.46, 14.42], [-4.3, 6.46, 15.94], [-4.3, 2.15, 15.94], [0.0, 0.0, 17.46], [-4.3, 0.0, 17.46], [-2.15, 0.0, 18.98], [-6.46, 0.0, 18.98], [-2.15, 6.46, 20.51], [-2.15, 2.15, 20.51], [-4.3, 6.46, 22.03], [-4.3, 2.15, 22.03], [0.0, 0.0, 23.55], [-4.3, 0.0, 23.55], [-2.16, 0.1, 25.04], [-6.49, 0.07, 25.04], [-6.56, 2.04, 26.84], [-6.36, 6.45, 26.43], [-3.27, 5.27, 28.43], [-4.37, 1.74, 28.33], [-4.55, 7.67, 28.19], [-1.74, 8.15, 41.38], [-7.77, 7.29, 41.4], [-7.77, 7.29, 39.3], [-0.02, 0.4, 39.31], [-0.88, 6.43, 39.31], [-1.74, 8.15, 37.19], [-7.77, 7.29, 37.17], [-7.77, 7.28, 35.09], [-0.02, 0.39, 35.09], [-0.89, 6.43, 35.09], [-1.75, 8.14, 32.92], [-7.75, 7.28, 32.98], [-7.78, 7.28, 30.83], [-0.01, 0.38, 30.92], [-0.91, 6.42, 30.92], [-6.91, 1.26, 41.38], [-4.33, 0.4, 41.4], [-4.32, 0.4, 39.3], [-5.18, 2.12, 39.31], [-6.05, 8.15, 39.31], [-6.91, 1.26, 37.19], [-4.33, 0.4, 37.17], [-4.32, 0.4, 35.1], [-5.18, 2.12, 35.09], [-6.05, 8.15, 35.09], [-6.91, 1.21, 32.96], [-4.32, 0.38, 32.97], [-4.32, 0.47, 30.81], [-5.21, 2.16, 31.07], [-6.06, 8.16, 30.78], [-0.02, 4.71, 41.38], [-6.05, 3.84, 41.4], [-6.05, 3.84, 39.3], [-6.91, 5.57, 39.31], [-7.77, 2.98, 39.31], [-0.02, 4.7, 37.19], [-6.05, 3.84, 37.17], [-6.05, 3.85, 35.12], [-6.91, 5.57, 35.11], [-7.77, 2.98, 35.1], [-0.07, 4.72, 32.97], [-6.07, 3.87, 33.06], [-6.05, 3.86, 31.11], [-6.9, 5.54, 30.9], [-7.73, 2.98, 31.0], [-5.18, 6.43, 41.38], [-2.6, 5.57, 41.4], [-2.6, 5.57, 39.3], [-3.46, 7.29, 39.31], [-4.32, 4.71, 39.31], [-5.19, 6.42, 37.19], [-2.6, 5.57, 37.17], [-2.61, 5.57, 35.1], [-3.47, 7.29, 35.1], [-4.33, 4.71, 35.11], [-5.18, 6.49, 32.93], [-2.6, 5.57, 33.05], [-2.64, 5.59, 30.86], [-3.47, 7.31, 30.89], [-4.35, 4.69, 31.05], [-3.46, 2.98, 41.38], [-0.88, 2.12, 41.4], [-0.88, 2.12, 39.3], [-1.74, 3.84, 39.31], [-2.6, 1.26, 39.31], [-3.47, 2.98, 37.19], [-0.88, 2.12, 37.17], [-0.88, 2.12, 35.09], [-1.74, 3.84, 35.1], [-2.6, 1.26, 35.09], [-3.42, 2.97, 32.96], [-0.89, 2.11, 33.01], [-0.84, 2.09, 30.89], [-1.7, 3.84, 30.88], [-2.58, 1.27, 30.87]], "relaxed_positions_A": [[-4.3, 4.3, 6.6], [-6.79, 4.31, 6.73], [-1.81, 4.31, 6.73], [-2.15, 6.46, 8.33], [-2.15, 2.15, 8.33], [-0.0, 2.15, 9.86], [-8.61, 6.46, 9.87], [-4.3, 4.3, 11.37], [0.0, 4.3, 11.37], [-6.46, 4.3, 12.9], [-2.15, 4.3, 12.9], [-6.46, 2.15, 14.42], [-2.15, 2.15, 14.42], [0.0, 2.15, 15.94], [0.0, 6.46, 15.94], [-4.3, 4.3, 17.46], [0.0, 4.3, 17.46], [-6.46, 4.3, 18.98], [-2.15, 4.3, 18.98], [-6.46, 2.15, 20.51], [-6.46, 6.46, 20.51], [0.0, 2.15, 22.03], [0.0, 6.46, 22.03], [-4.3, 4.3, 23.55], [0.0, 4.3, 23.55], [-6.45, 4.21, 25.16], [-2.12, 4.39, 25.1], [-1.81, 6.67, 26.59], [-2.37, 2.23, 26.67], [-0.28, 2.04, 28.26], [-8.21, 7.01, 28.19], [-0.51, 4.6, 28.68], [-8.6, 8.61, 6.6], [-2.49, 0.0, 6.73], [-6.11, 0.0, 6.73], [-6.46, 2.16, 8.33], [-6.46, 6.46, 8.33], [-4.3, 6.45, 9.86], [-4.3, 2.16, 9.87], [0.0, 8.61, 11.37], [-4.3, 8.61, 11.37], [-2.15, 0.0, 12.9], [-6.46, 8.61, 12.9], [-2.15, 6.46, 14.42], [-6.46, 6.46, 14.42], [-4.3, 6.46, 15.94], [-4.3, 2.15, 15.94], [0.0, 0.0, 17.46], [-4.3, 0.0, 17.46], [-2.15, 0.0, 18.98], [-6.46, 0.0, 18.98], [-2.15, 6.46, 20.51], [-2.15, 2.15, 20.51], [-4.3, 6.46, 22.03], [-4.3, 2.15, 22.03], [0.0, 0.0, 23.55], [-4.3, 0.0, 23.55], [-2.16, 0.13, 25.05], [-6.49, 0.06, 25.03], [-6.56, 2.06, 26.82], [-6.28, 6.47, 26.49], [-3.22, 5.3, 28.39], [-4.41, 1.88, 28.36], [-4.45, 7.75, 28.17], [-1.74, 8.13, 41.42], [-7.77, 7.27, 41.44], [-7.77, 7.27, 39.34], [-0.02, 0.38, 39.35], [-0.88, 6.41, 39.35], [-1.74, 8.13, 37.23], [-7.77, 7.27, 37.21], [-7.77, 7.26, 35.1], [-0.02, 0.37, 35.12], [-0.89, 6.4, 35.12], [-1.76, 8.12, 32.9], [-7.75, 7.25, 33.02], [-7.77, 7.26, 30.81], [-0.01, 0.35, 30.91], [-0.91, 6.39, 30.9], [-6.9, 1.24, 41.42], [-4.32, 0.38, 41.44], [-4.32, 0.38, 39.34], [-5.18, 2.1, 39.35], [-6.05, 8.13, 39.35], [-6.91, 1.24, 37.23], [-4.32, 0.38, 37.21], [-4.33, 0.38, 35.11], [-5.18, 2.1, 35.11], [-6.04, 8.13, 35.12], [-6.91, 1.18, 32.95], [-4.31, 0.36, 33.03], [-4.32, 0.46, 30.75], [-5.21, 2.13, 31.08], [-6.06, 8.15, 30.74], [-0.02, 4.69, 41.42], [-6.05, 3.82, 41.44], [-6.04, 3.82, 39.34], [-6.9, 5.55, 39.35], [-7.77, 2.96, 39.35], [-0.02, 4.68, 37.23], [-6.05, 3.82, 37.21], [-6.05, 3.82, 35.13], [-6.91, 5.55, 35.13], [-7.77, 2.96, 35.12], [-0.07, 4.71, 32.96], [-6.08, 3.86, 33.07], [-6.05, 3.83, 31.14], [-6.89, 5.52, 30.9], [-7.74, 2.96, 31.01], [-5.18, 6.41, 41.42], [-2.6, 5.55, 41.44], [-2.6, 5.54, 39.34], [-3.46, 7.27, 39.35], [-4.32, 4.69, 39.35], [-5.19, 6.4, 37.23], [-2.6, 5.55, 37.21], [-2.61, 5.54, 35.11], [-3.47, 7.27, 35.13], [-4.32, 4.69, 35.13], [-5.17, 6.48, 32.92], [-2.61, 5.55, 33.09], [-2.65, 5.56, 30.82], [-3.46, 7.28, 30.85], [-4.34, 4.67, 31.05], [-3.46, 2.96, 41.42], [-0.88, 2.1, 41.44], [-0.88, 2.1, 39.34], [-1.74, 3.82, 39.35], [-2.6, 1.24, 39.35], [-3.46, 2.96, 37.23], [-0.88, 2.1, 37.21], [-0.88, 2.1, 35.11], [-1.74, 3.82, 35.13], [-2.6, 1.24, 35.12], [-3.41, 2.94, 32.95], [-0.88, 2.09, 33.04], [-0.83, 2.06, 30.87], [-1.7, 3.82, 30.88], [-2.57, 1.25, 30.84]], "largest_force_eV_per_A": 0.034}, "notes_on_the_results": {"warnings": ["InAs's bare levels, and so the dipole, are those of its partly filled plane, and may be far from a real surface's. So may the line-up, where the crystals hardly bond.", "r²SCAN all but closes InAs's gap, so its edges are less sure.", "The Fermi level has reached r²SCAN's own conduction band, whose carriers hold it back, so the barriers are less sure. The edges are read just behind the relaxed atoms.", "A negative barrier's size isn't reliable, since the edges were corrected after the charge had settled, and the k-mesh misses the band's extremum. It means that there is little or no barrier, and that the other is about the gap.", "The joined cell has rearranged, moving an atom of In in InAs by 1.7 Å, and another search could end elsewhere.", "Alone, the slab of InAs has rearranged, moving an atom of In by 1.2 Å. Its bare levels are that slab's, and the work is measured against it."]}, "run_times": ["structure search with the learned potential PET-MAD and D3 (139 atoms): 265 s on 16 vCPUs (Intel Xeon).", "r²SCAN+rVV10 potentials and edges of a bulk crystal in our DFT code (2 atoms): 4 s on 16 vCPUs (AMD EPYC).", "HSE06 band edges of a bulk crystal in our DFT code (2 atoms): 6 s on 16 vCPUs (AMD EPYC).", "r²SCAN+rVV10 relaxation of a slab in our DFT code, 4 runs (75 to 139 atoms): 222 to 4,503 s each on 16 vCPUs (Intel Xeon).", "r²SCAN+rVV10 single point of a slab in our DFT code, 4 runs (75 to 139 atoms): 223 to 6,425 s each on 16 vCPUs (Intel Xeon).", "r²SCAN+rVV10 relaxation of a slab in our DFT code, 4 runs (64 to 139 atoms): 115 to 2,448 s each on 16 vCPUs (Intel Xeon).", "r²SCAN+rVV10 single point of a slab in our DFT code, 3 runs (64 to 139 atoms): 123 to 543 s each on 16 vCPUs (Intel Xeon)."]}